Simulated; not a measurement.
{"title": "Diffusion of Sn through TiN, as an interstitial", "series": ["Guests in TiN, between the sites", "Sn in conducting nitrides, between the sites"], "method": "Plane-wave PAW DFT in our DFT code, in a neutral periodic cell of the ideal crystal, of fixed size, at 0 K, with no zero-point energy or spin–orbit coupling. The learned potential PET-OMat-S 1.0 proposed starting structures, and gives none of the values. r²SCAN relaxed them with quicker settings: a 2×2×2 k-mesh, a smearing of 0.2 eV, coarser grids, larger cores for a host's late metals, and plane waves that fade out around 390 eV. r²SCAN's energies are single points at those structures, on a 6×6×6 mesh (interpolated from a coarser one) with that cutoff at 510 eV and a search for lower electronic and magnetic states, and are extrapolated from a smearing of 0.1 eV to none. PBEsol, RPBE and optB86b-vdW gave single points on the coarse mesh, with spin only where r²SCAN has moments and with those structures stretched to each one's own lattice, and take r²SCAN's correction for the mesh.", "search": "The potential found 12 forms and tried 101 paths between them. r²SCAN then made 28 relaxations, screened the saddles that could matter by single points, and made 19 climbing-image elastic bands, from bent starts. No saddle's vibrations were calculated. The search lets the guest push out a host atom that stays near, but adds no other defect to the ideal crystal. This is diffusion through the perfect lattice, while in a real film grain boundaries are often much faster.", "definitions": "The migration barrier is the highest saddle of the lowest path found on which the guest can travel without end, over the defect's lowest form. The highest saddle over the guest's own element is the solution energy plus the barrier. The guest comes from white (β) Sn. A relaxation volume is by how much the defect would swell a free crystal, and directions are on the conventional cell's three axes.", "known_errors": "Interstitials' barriers in compounds haven't been checked against measurements. In tests, a final mesh 1.6 times as dense moved 9 barriers by 0.01 eV on average (0.4% of their size, and 0.03 eV at most), and 21 vacancies' formation energies by 0.03 eV on average (1.4% of their size, and 0.13 eV at most). Cells of twice the size moved 14 barriers by 0.09 eV on average (3.0% of their size, and 0.39 eV at most), and 12 vacancies' formation energies by 0.07 eV on average (2.3% of their size, and 0.29 eV at most). VASP in our DFT code's place moved 7 barriers by 0.01 eV on average (0.3% of their size, and 0.02 eV at most), and 4 vacancies' formation energies by 0.01 eV on average (0.3% of their size, and 0.02 eV at most). The search can miss a lower path or form. Of 53 routes that a test searched again, twice as hard and with other potentials, 4 ended with a saddle or a resting form over 0.1 eV lower, and 2 with one that much higher, by up to 23% of the barrier. ", "host": {"name": "TiN", "structure": "rock salt", "space_group": "Fm-3m (225)", "r²SCAN lattice constants, Å": [4.232, 4.232, 4.232], "r²SCAN bulk modulus, GPa": 296, "supercell": "128 sites, at least 11.97 Å from their images", "formation energy, eV per atom": {"r²SCAN": -1.95, "PBEsol": -1.93, "RPBE": -1.52, "optB86b-vdW": -1.94}, "r²SCAN mean Bader charges, e": {"Ti": 1.83, "N": -1.83}, "r²SCAN chemical potentials, in eV from the pure elements'": {"Ti-rich (where N vacancies cost nothing)": {"Ti": -0.89, "N": -3.01}, "N-rich (where Ti vacancies cost nothing)": {"Ti": -3.11, "N": -0.8}}}, "values": {"migration barrier, eV": {"r²SCAN": 1.75, "PBEsol": 2.08, "RPBE": 1.79, "optB86b-vdW": 1.94}, "solution energy, eV": {"r²SCAN": 15.27, "PBEsol": 14.73, "RPBE": 14.12, "optB86b-vdW": 14.63}, "highest saddle over the guest's own element, eV": {"r²SCAN": 17.02, "PBEsol": 16.82, "RPBE": 15.91, "optB86b-vdW": 16.56}, "directions": "That barrier is for travel in all three dimensions.", "with the guest never resting on a host atom's site": {"lowest such form over the lowest of all, eV": {"r²SCAN": 0.47, "PBEsol": 0.84, "RPBE": 0.65, "optB86b-vdW": 0.69}, "migration barrier from that form, eV": {"r²SCAN": 1.28, "PBEsol": 1.25, "RPBE": 1.14, "optB86b-vdW": 1.25}}, "agreement": "r²SCAN, PBEsol, RPBE and optB86b-vdW put the migration barrier from 1.75 to 2.08 eV, a spread of 19% of r²SCAN's value."}, "rates": {"about": "Each is log₁₀ of a rate in s⁻¹, as ν exp(−E/kT) with that functional's energy. ν is 3.1 THz, the frequency in a sine-shaped well of the limiting hop's r²SCAN height, length and mass. That leaves out the entropy and the number of equivalent hops, which can add two or more decades, and an error of 0.1 eV is 0.75 decades at 400 °C.", "one interstitial's passages over the highest saddle": {"100 °C": {"r²SCAN": -11.1, "PBEsol": -15.7, "RPBE": -11.7, "optB86b-vdW": -13.7}, "400 °C": {"r²SCAN": -0.6, "PBEsol": -3.1, "RPBE": -0.9, "optB86b-vdW": -2.0}, "800 °C": {"r²SCAN": 4.3, "PBEsol": 2.7, "RPBE": 4.1, "optB86b-vdW": 3.4}}}, "the lowest form, in r²SCAN": {"form": "The guest is on a site of N, 0.22 Å from its centre. Empty or shared site: N (2.8 Å from the guest). An atom of N (2.8 Å from the guest) lies off the sites, 1.33 Å from an atom of N. An atom of N (2.8 Å from the guest) lies off the sites, 1.33 Å from an atom of N.", "guest's nearest atoms' distances, Å": {"Ti": [2.4, 2.4, 2.41, 2.41, 2.48, 2.48], "N": [2.82, 2.82, 2.96, 2.96, 2.97, 2.97, 3.12, 3.12]}, "guest's Bader charge, e": -0.77, "guest's Bader volume, Å³": 18.8, "guest's moment, μB": 0.0, "relaxation volume, Å³": 31.6, "atoms around the guest (x y z from it, Å)": "Ti -2.39 0.19 0.18; Ti 2.39 0.18 0.18; Ti 0.02 -2.36 0.48; Ti 0.01 0.48 -2.36; Ti 0.00 0.20 2.47; Ti 0.00 2.47 0.20; N 0.00 -1.47 -2.40; N 0.00 -2.40 -1.47; N -2.16 -2.02 0.22; N -2.16 0.22 -2.02; N 2.17 0.22 -2.02; N 2.17 -2.02 0.22; N 0.01 -1.98 2.41; N 0.00 2.41 -1.98; N -2.14 0.16 2.30; N -2.14 2.30 0.16; N 2.15 2.30 0.16; N 2.15 0.16 2.30; N 0.00 2.28 2.28; Ti -2.03 -1.94 -1.94; Ti 2.04 -1.95 -1.95"}, "the highest saddle, in r²SCAN": {"on a hop in which": "the guest moves 1.9 Å, an atom of Ti moves 1.46 Å and an atom of Ti moves 1.46 Å", "guest's nearest atoms' distances, Å": {"N": [2.0, 2.0, 2.12, 2.31], "Ti": [2.3, 2.36, 2.57, 2.57]}, "guest's Bader charge, e": 1.21, "guest's Bader volume, Å³": 12.0, "guest's moment, μB": 0.0, "relaxation volume, Å³": 33.1, "atoms around the guest (x y z from it, Å)": "N -0.41 -1.18 -1.56; N -0.39 1.56 1.19; N 1.63 -0.96 0.96; Ti -0.76 -1.54 1.54; N 1.58 1.19 -1.19; Ti -0.57 1.62 -1.62; Ti 1.85 -1.08 -1.41; Ti 1.85 1.41 1.09; N -2.60 -0.99 0.99; Ti -2.57 1.21 0.94; Ti -2.58 -0.94 -1.21; N -2.53 1.24 -1.23; Ti -0.45 -3.14 -1.26; Ti -0.46 1.26 3.14; N -0.45 -3.27 0.89; N -0.45 -0.88 3.27"}, "path": {"about": "Energies here are r²SCAN's with the quicker settings, over form A, which is the lowest with the final ones. These hops can be repeated without end, and each round advances the guest by 2.12 Å along [1 0 0] on average.", "forms": {"A": {"energy, eV": 0.0, "form": "The guest is on a site of N, 0.22 Å from its centre. Empty or shared site: N (2.8 Å from the guest). An atom of N (2.8 Å from the guest) lies off the sites, 1.33 Å from an atom of N. An atom of N (2.8 Å from the guest) lies off the sites, 1.33 Å from an atom of N."}, "B": {"energy, eV": 0.26, "form": "The guest is on a site of Ti, 0.01 Å from its centre. Empty or shared site: Ti (3.0 Å from the guest). An atom of Ti (3.2 Å from the guest) lies off the sites, 1.91 Å from an atom of N. An atom of Ti (3.2 Å from the guest) lies off the sites, 1.91 Å from an atom of N."}, "C": {"energy, eV": 0.62, "form": "The guest is on a site of Ti, 0.28 Å from its centre. Empty or shared site: Ti (3.3 Å from the guest). An atom of Ti (2.4 Å from the guest) lies off the sites, 1.91 Å from an atom of N. An atom of Ti (3.9 Å from the guest) lies off the sites, 1.93 Å from an atom of N."}, "D": {"energy, eV": 0.37, "form": "The guest is on a site of Ti, 0.67 Å from its centre. An atom of Ti (2.3 Å from the guest) lies off the sites, 1.92 Å from an atom of N."}}, "hops": [{"from": "B", "to": "C", "in which": "an atom of Ti moves 1.27 Å and an atom of Ti moves 1.0 Å", "top, eV": 0.69}, {"from": "C", "to": "D", "in which": "an atom of Ti moves 0.73 Å", "top, eV": 0.65}, {"from": "D", "to": "D", "in which": "the guest moves 1.9 Å, an atom of Ti moves 1.46 Å and an atom of Ti moves 1.46 Å", "top, eV": 1.71}, {"from": "D", "to": "C", "in which": "an atom of Ti moves 0.73 Å", "top, eV": 0.65}, {"from": "C", "to": "B", "in which": "an atom of Ti moves 1.27 Å and an atom of Ti moves 1.0 Å", "top, eV": 0.69}]}, "run_times": ["r²SCAN relaxation of the perfect supercell, in our DFT code (128 atoms): 56 s on 16 vCPUs (AMD EPYC).", "r²SCAN single points at the full cutoff, on the fine mesh with a search for lower electronic states, and on the coarse mesh, in our DFT code, 4 runs (128 to 129 atoms): 344 to 804 s each on 32 vCPUs (AMD EPYC).", "single points in PBEsol, RPBE, optB86b-vdW, in our DFT code, 2 runs (128 to 129 atoms): 128 to 474 s each on 8 vCPUs (AMD EPYC).", "relaxations of a reference crystal or molecule in each functional, in our DFT code, 8 runs (2 to 4 atoms): 6 to 29 s each on 8 vCPUs (AMD EPYC).", "a search for forms and paths with the learned potential PET-OMat-S 1.0, which only proposes structures (129 atoms): 4,565 s on 8 vCPUs (AMD EPYC).", "a stretch of the search for the lowest path, which is many r²SCAN relaxations and elastic bands, in our DFT code, 5 runs (129 atoms): 1,647 to 3,497 s each on 16 vCPUs (AMD EPYC, Intel Xeon)."]}